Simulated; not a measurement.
{"series": "Pairs of Al on a site of Ge with a defect on a site of Ge in quartz-type GeO2, at the charge 0", "what_changes": "the partner", "about": "These values are gathered from the members' own records, and the series may have further members that aren't given here. A pair of members is compared in the methods that have both. The methods disagree on it if two put it in opposite orders, each by more than any stated margin, and it's otherwise too close to tell if one is within that margin. Signs are counted likewise. A percentage is null where the mean size is within the margin. Agreement between methods doesn't show that they're right.", "quantities": [{"quantity": "the relaxation volume, in Å³", "methods_and_checks": ["Plane-wave PAW DFT, from supercells' stresses, with each method on its own lattice. Against measurements, and as a share of their mean size, HSE06 missed the volumes of 12 dopants in Si, Ge, GaAs and diamond by 20% on average, the pressure shifts of 16 levels in Si, Ge, GaAs and InP by 19%, and the traceless dipoles of 6 defects in Si and diamond by 26%, with every clear sign right. Most of those levels' shifts are largely the band's own. No other host was checked, and so no oxide or nitride."], "members": [{"member": "P on a site of Ge", "HSE06": -5.1, "DD-r²SCAN": -5.0, "r²SCAN": -4.5}, {"member": "Y on a site of Ge", "HSE06": 14.8, "DD-r²SCAN": 16.1, "r²SCAN": 18.0, "HSEsol": 15.5}], "agreement": {"margin": 0.7, "all methods": {"on_each_member's_sign": {"agree": 2, "disagree": 0}, "on_each_pair's_order": {"agree": 1, "disagree": 0}}, "DD-r²SCAN against HSE06": {"on_each_member's_sign": {"agree": 2, "disagree": 0}, "on_each_pair's_order": {"agree": 1, "disagree": 0}, "mean_difference": 0.7, "mean_absolute_difference_as_percent_of_the_mean_size": 7.0, "mean_absolute_difference_in_changes_between_members_as_percent_of_their_mean_size": 6.0}, "r²SCAN against HSE06": {"on_each_member's_sign": {"agree": 2, "disagree": 0}, "on_each_pair's_order": {"agree": 1, "disagree": 0}, "mean_difference": 1.9, "mean_absolute_difference_as_percent_of_the_mean_size": 19.1, "mean_absolute_difference_in_changes_between_members_as_percent_of_their_mean_size": 13.1}}}]}